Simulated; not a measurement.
{"material": "P4/nmm LaCuOS(001) on Cm InGa₃N₄(010) [wurtzite (11-20)]", "family": "junctions of semiconductors and insulators", "design": {"substrate": "InGa3N4", "film": "LaCuOS", "fit": 1}, "method": "One abrupt interface between two stoichiometric slabs in vacuum, at 0 K, with the film strained to the substrate. Indices are on the axes of each space group's standard setting. Each crystal was relaxed beforehand in r²SCAN+rVV10 in VASP. The learned potential PET-MAD ranked its faces and endings, and with D3 chose the arrangement, and but for magnetic metals and some other magnets set the film's thinning and inner displacements and each slab's far face, which DFT holds as they are. r²SCAN+rVV10 in our DFT code (PAW, 480 eV, dipole correction) relaxed up to 6 Å on each side of the interface, and the same atoms of each slab alone, for up to three pairs of endings. The values are those of the pair with the highest work of separation less the cost of its two cuts, which is the potential's less what the bare slabs gain in DFT. Band edges are those of the unstrained bulk crystals in HSE06, plus any spin–orbit shift from r²SCAN in VASP, lined up by the atoms' potentials in each slab's middle, and followed to the interface along any field there.", "check_against_measurements": {"summary": "The valence offsets were compared with published measurements on 103 pairs, whatever face was measured, and the conduction offsets on 40, many of them derived from measured gaps. They were 0.91 and 0.93 eV off (root mean square). Half of the valence offsets were within 0.38 eV, but 19 missed by over 1 eV, and the worst by 3.9 eV. Sorted afterwards, those with a face that is said to be made neutral by a partly filled plane, or with a warning of a field, did no better than predicting no change, and those with a gap of over 6 eV were about 1.2 eV off. The work and the dipole are unchecked. About a fifth of the library was added after this comparison: most of its magnets, ordered alloys and semimetals, every crystal of over 24 atoms, and those with Pr, Nd or a noble gas.", "properties": {"valence offset": {"bar": "missed, with a mean error in a change of 0.92 eV, against a bar of 0.35 and 1.76 for predicting no change", "least_change_taken_as_resolved": "0.95 eV"}, "conduction offset": {"bar": "missed, with a mean error in a change of 0.70 eV, against a bar of 0.35 and 1.42 for predicting no change", "least_change_taken_as_resolved": "0.95 eV"}}}, "known_limit": "Our DFT code often warns that a k-mesh, which is shifted off Γ, lacks the crystal's symmetry. For 107 bulk crystals with that warning, the HSE06 gaps were within 0.1 eV of VASP's. Its effect on the slabs is untested.", "warnings": ["InGa₃N₄ is a small ordered cell, which stands for a crystal whose mixed atoms are usually disordered. Its gap and band edges may differ from a random one's by a few tenths of an eV.", "Nothing tests how far the two crystals would react in time, or whether this interface could be grown. Other faces, endings or oxygen contents can give very different values."], "caution": "Some of these results are doubtful; see the notes after them.", "substrate": {"formula": "InGa3N4", "space_group": "Cm", "lattice_lengths_A": [12.058, 3.263, 5.677], "face": "(010)", "cells_in_the_ending": 1, "outer_planes_before_relaxing": "InGa₃N₄, InGa₃N₄ at 1.6 Å", "on_the_relaxed_bare_face": "each element's outermost atom lies at a depth of 0.0 Å for N, 0.1 Å for In and 0.4 Å for Ga", "hse06_gap_eV": 2.19, "r2scan_rvv10_gap_without_spin_orbit_coupling_eV": 1.36, "spin_orbit_coupling_included": true, "bare_ionisation_energy_eV": 6.17, "bare_electron_affinity_eV": 3.99}, "film": {"formula": "LaCuOS", "space_group": "P4/nmm", "lattice_lengths_A": [3.965, 3.965, 8.464], "face": "(001)", "cells_in_the_ending": 1, "outer_planes_before_relaxing": "Cu, S at 1.3 Å, La at 3.0 Å (the cut goes through a plane of Cu₂, and leaves it partly filled, with Cu)", "on_the_relaxed_bare_face": "each element's outermost atom lies at a depth of 0.0 Å for Cu, 0.5 Å for S, 2.4 Å for La and 3.7 Å for O", "note": "The lattice lengths are the unstrained crystal's, and the bare levels the strained film's.", "hse06_gap_eV": 2.86, "r2scan_rvv10_gap_without_spin_orbit_coupling_eV": 1.91, "spin_orbit_coupling_included": true, "bare_ionisation_energy_eV": 5.81, "bare_electron_affinity_eV": 2.96}, "fit": "4 cells of LaCuOS(001) on 1 of InGa₃N₄(010), with [110] along [001], in 60.5 Å² and 208 atoms; the film is strained by +1.3% and −4.9% in the plane and +2.1% along its normal", "values": {"valence_offset_eV": 0.36, "conduction_offset_eV": 1.03, "work_of_separation_J_per_m2": 2.03, "shortest_distance_across_A": 1.92, "interface_dipole_eV": 0.0, "alignment": "staggered (type II), with the lower conduction edge in InGa₃N₄ and the higher valence edge in LaCuOS"}, "standard_errors": {}, "definitions": {"valence_offset_eV": "The film's valence edge less the substrate's.", "conduction_offset_eV": "The film's conduction edge less the substrate's.", "work_of_separation_J_per_m2": "The energy to part the interface into two relaxed slabs, with the film still strained.", "shortest_distance_across_A": "The shortest distance between an atom of the substrate and one of the film.", "interface_dipole_eV": "How far joining raises the film's levels against the substrate's, from where a common vacuum level puts them."}, "search": ["the learned potential PET-MAD, with D3's dispersion, relaxed 32 placings, and has a work of separation of 2.08 J/m² for this one", "InGa₃N₄ ends, before relaxing and in one cell of its face, in InGa₃N₄, InGa₃N₄ at 1.6 Å", "LaCuOS ends, before relaxing and in one cell of its face, in Cu, S at 1.3 Å, La at 3.0 Å (the cut goes through a plane of Cu₂, and leaves it partly filled, with Cu)", "InGa₃N₄'s indices are on its ordered cell's axes, and its (010) is the (11-20) face of its parent wurtzite"], "other_endings": [], "bonding": "shortest distance across 1.92 Å (Cu–N, the film's atom first); contacts within 1.17 times their covalent radii and 0.7 Å of both atoms' shortest: Cu–N 6.6 per nm² at 1.92–1.94 Å, S–Ga 5.0 per nm² at 2.48–2.53 Å, S–In 1.7 per nm² at 2.55 Å", "structure": {"cell_A": [[5.677, 0.0, 0.0], [0.051, 10.665, 0.0], [0.0, 0.0, 61.44]], "symbols": "In Ga Ga Ga N N N N In Ga Ga Ga N N N N In Ga Ga Ga N N N N In Ga Ga Ga N N N N In Ga Ga Ga N N N N In Ga Ga Ga N N N N In Ga Ga Ga N N N N In Ga Ga Ga N N N N In Ga Ga Ga N N N N In Ga Ga Ga N N N N In Ga Ga Ga N N N N In Ga Ga Ga N N N N In Ga Ga Ga N N N N In Ga Ga Ga N N N N Cu S La O O La S Cu Cu S La O O La S Cu Cu S La O O La S Cu Cu S La O O La S Cu Cu S La O O La S Cu Cu S La O O La S Cu Cu S La O O La S Cu Cu S La O O La S Cu Cu S La O O La S Cu Cu S La O O La S Cu Cu S La O O La S Cu Cu S La O O La S Cu", "substrate_atoms": 112, "positions_from_the_learned_potential_A": [[2.76, 5.26, 7.0], [1.18, 2.55, 7.3], [2.64, 10.59, 7.27], [1.16, 7.87, 7.35], [2.9, 3.23, 7.06], [0.99, 0.77, 6.85], [2.8, 8.75, 7.19], [0.87, 6.09, 7.01], [5.63, 0.02, 8.52], [3.83, 8.04, 8.66], [5.7, 5.36, 8.59], [3.82, 2.66, 8.64], [5.69, 8.57, 8.72], [3.92, 6.1, 8.55], [0.02, 3.35, 8.65], [3.65, 0.7, 8.67], [2.88, 5.35, 10.25], [0.97, 2.7, 10.32], [2.79, 0.01, 10.31], [0.98, 7.96, 10.33], [2.87, 3.22, 10.3], [1.02, 0.77, 10.23], [2.85, 8.67, 10.31], [0.86, 6.0, 10.27], [0.0, 0.0, 11.91], [3.82, 8.04, 11.91], [5.67, 5.35, 11.91], [3.78, 2.62, 11.91], [0.04, 8.54, 11.91], [3.91, 6.12, 11.91], [5.66, 3.35, 11.91], [3.67, 0.67, 11.91], [2.87, 5.33, 13.54], [0.95, 2.71, 13.54], [2.81, 0.02, 13.54], [0.97, 7.96, 13.54], [2.86, 3.21, 13.54], [1.05, 0.78, 13.54], [2.85, 8.68, 13.54], [0.86, 6.0, 13.54], [0.0, 0.0, 15.18], [3.82, 8.04, 15.18], [5.67, 5.35, 15.18], [3.78, 2.62, 15.18], [0.04, 8.54, 15.18], [3.91, 6.12, 15.18], [5.66, 3.35, 15.18], [3.67, 0.67, 15.18], [2.87, 5.33, 16.81], [0.95, 2.71, 16.81], [2.81, 0.02, 16.81], [0.97, 7.96, 16.81], [2.86, 3.21, 16.81], [1.05, 0.78, 16.81], [2.85, 8.68, 16.81], [0.86, 6.0, 16.81], [0.0, 0.0, 18.44], [3.82, 8.04, 18.44], [5.67, 5.35, 18.44], [3.78, 2.62, 18.44], [0.04, 8.54, 18.44], [3.91, 6.12, 18.44], [5.66, 3.35, 18.44], [3.67, 0.67, 18.44], [2.87, 5.33, 20.07], [0.95, 2.71, 20.07], [2.81, 0.02, 20.07], [0.97, 7.96, 20.07], [2.86, 3.21, 20.07], [1.05, 0.78, 20.07], [2.85, 8.68, 20.07], [0.86, 6.0, 20.07], [0.0, 0.0, 21.7], [3.82, 8.04, 21.7], [5.67, 5.35, 21.7], [3.78, 2.62, 21.7], [0.04, 8.54, 21.7], [3.91, 6.12, 21.7], [5.66, 3.35, 21.7], [3.67, 0.67, 21.7], [2.87, 5.33, 23.33], [0.95, 2.71, 23.33], [2.81, 0.02, 23.33], [0.97, 7.96, 23.33], [2.86, 3.21, 23.33], [1.05, 0.78, 23.33], [2.85, 8.68, 23.33], [0.86, 6.0, 23.33], [0.01, 0.02, 24.99], [3.83, 8.05, 24.95], [5.66, 5.36, 24.96], [3.79, 2.63, 24.94], [0.05, 8.55, 24.94], [3.9, 6.12, 24.99], [5.67, 3.35, 24.94], [3.67, 0.67, 24.96], [2.83, 5.36, 26.63], [0.97, 2.71, 26.54], [2.81, 0.03, 26.59], [0.99, 7.98, 26.55], [2.86, 3.24, 26.57], [1.03, 0.78, 26.67], [2.88, 8.68, 26.6], [0.82, 6.03, 26.62], [5.68, 10.66, 28.33], [3.92, 7.99, 28.15], [5.57, 5.32, 28.19], [3.89, 2.63, 28.12], [0.07, 8.57, 28.13], [3.83, 6.09, 28.35], [5.67, 3.4, 28.09], [3.67, 0.74, 28.17], [1.98, 2.17, 54.59], [3.4, 0.84, 53.76], [3.41, 3.51, 52.0], [1.98, 2.18, 50.73], [4.82, 2.18, 50.71], [3.39, 0.84, 49.42], [3.41, 3.51, 47.81], [1.98, 2.18, 46.42], [4.82, 2.18, 46.42], [3.39, 0.84, 45.04], [3.4, 3.51, 43.4], [1.98, 2.18, 42.11], [4.81, 2.18, 42.1], [3.39, 0.84, 40.81], [3.41, 3.51, 39.17], [1.98, 2.18, 37.78], [4.82, 2.18, 37.78], [3.39, 0.84, 36.4], [3.4, 3.52, 34.79], [1.98, 2.18, 33.51], [4.82, 2.18, 33.51], [3.4, 0.85, 32.23], [3.26, 3.34, 30.39], [1.3, 2.87, 29.39], [2.01, 7.5, 54.59], [3.42, 6.17, 53.76], [3.43, 8.84, 52.0], [2.0, 7.51, 50.73], [4.84, 7.51, 50.71], [3.42, 6.18, 49.42], [3.43, 8.84, 47.81], [2.0, 7.51, 46.42], [4.84, 7.51, 46.42], [3.42, 6.18, 45.04], [3.43, 8.84, 43.4], [2.0, 7.51, 42.11], [4.84, 7.51, 42.1], [3.42, 6.18, 40.81], [3.43, 8.84, 39.17], [2.0, 7.51, 37.78], [4.84, 7.51, 37.78], [3.42, 6.18, 36.4], [3.43, 8.83, 34.79], [2.0, 7.5, 33.47], [4.84, 7.51, 33.47], [3.43, 6.18, 32.17], [3.25, 8.75, 30.39], [1.34, 7.99, 29.46], [4.83, 4.83, 54.59], [0.57, 3.5, 53.76], [0.58, 6.18, 52.0], [4.83, 4.84, 50.73], [1.99, 4.84, 50.71], [0.56, 3.51, 49.42], [0.58, 6.18, 47.81], [4.83, 4.84, 46.42], [1.99, 4.84, 46.42], [0.57, 3.51, 45.04], [0.58, 6.18, 43.4], [4.83, 4.84, 42.11], [1.99, 4.84, 42.1], [0.56, 3.51, 40.81], [0.58, 6.18, 39.17], [4.83, 4.84, 37.78], [1.99, 4.84, 37.78], [0.57, 3.51, 36.4], [0.58, 6.18, 34.77], [4.82, 4.85, 33.48], [2.0, 4.84, 33.47], [0.56, 3.51, 32.21], [0.6, 6.02, 30.46], [2.51, 5.35, 29.52], [4.86, 10.17, 54.59], [0.6, 8.84, 53.76], [0.55, 0.84, 52.0], [4.86, 10.18, 50.73], [2.02, 10.18, 50.71], [0.59, 8.84, 49.42], [0.55, 0.84, 47.81], [4.85, 10.18, 46.42], [2.02, 10.18, 46.42], [0.59, 8.84, 45.04], [0.55, 0.84, 43.4], [4.85, 10.18, 42.11], [2.01, 10.18, 42.1], [0.59, 8.84, 40.81], [0.55, 0.84, 39.17], [4.85, 10.18, 37.78], [2.02, 10.18, 37.78], [0.59, 8.84, 36.4], [0.56, 0.84, 34.8], [4.85, 10.17, 33.51], [2.02, 10.17, 33.5], [0.59, 8.85, 32.2], [0.62, 0.83, 30.64], [2.47, 0.12, 29.53]], "relaxed_positions_A": [[2.76, 5.26, 7.0], [1.18, 2.55, 7.3], [2.64, 10.59, 7.27], [1.16, 7.87, 7.35], [2.9, 3.23, 7.06], [0.99, 0.77, 6.85], [2.8, 8.75, 7.19], [0.87, 6.09, 7.01], [5.63, 0.02, 8.52], [3.83, 8.04, 8.66], [5.7, 5.36, 8.59], [3.82, 2.66, 8.64], [5.69, 8.57, 8.72], [3.92, 6.1, 8.55], [0.02, 3.35, 8.65], [3.65, 0.7, 8.67], [2.88, 5.35, 10.25], [0.97, 2.7, 10.32], [2.79, 0.01, 10.31], [0.98, 7.96, 10.33], [2.87, 3.22, 10.3], [1.02, 0.77, 10.23], [2.85, 8.67, 10.31], [0.86, 6.0, 10.27], [0.0, 0.0, 11.91], [3.82, 8.04, 11.91], [5.67, 5.35, 11.91], [3.78, 2.62, 11.91], [0.04, 8.54, 11.91], [3.91, 6.12, 11.91], [5.66, 3.35, 11.91], [3.67, 0.67, 11.91], [2.87, 5.33, 13.54], [0.95, 2.71, 13.54], [2.81, 0.02, 13.54], [0.97, 7.96, 13.54], [2.86, 3.21, 13.54], [1.05, 0.78, 13.54], [2.85, 8.68, 13.54], [0.86, 6.0, 13.54], [0.0, 0.0, 15.18], [3.82, 8.04, 15.18], [5.67, 5.35, 15.18], [3.78, 2.62, 15.18], [0.04, 8.54, 15.18], [3.91, 6.12, 15.18], [5.66, 3.35, 15.18], [3.67, 0.67, 15.18], [2.87, 5.33, 16.81], [0.95, 2.71, 16.81], [2.81, 0.02, 16.81], [0.97, 7.96, 16.81], [2.86, 3.21, 16.81], [1.05, 0.78, 16.81], [2.85, 8.68, 16.81], [0.86, 6.0, 16.81], [0.0, 0.0, 18.44], [3.82, 8.04, 18.44], [5.67, 5.35, 18.44], [3.78, 2.62, 18.44], [0.04, 8.54, 18.44], [3.91, 6.12, 18.44], [5.66, 3.35, 18.44], [3.67, 0.67, 18.44], [2.87, 5.33, 20.07], [0.95, 2.71, 20.07], [2.81, 0.02, 20.07], [0.97, 7.96, 20.07], [2.86, 3.21, 20.07], [1.05, 0.78, 20.07], [2.85, 8.68, 20.07], [0.86, 6.0, 20.07], [0.0, 0.0, 21.7], [3.82, 8.04, 21.7], [5.67, 5.35, 21.7], [3.78, 2.62, 21.7], [0.04, 8.54, 21.7], [3.91, 6.12, 21.7], [5.66, 3.35, 21.7], [3.67, 0.67, 21.7], [2.87, 5.33, 23.33], [0.95, 2.71, 23.33], [2.81, 0.02, 23.33], [0.97, 7.96, 23.33], [2.86, 3.21, 23.33], [1.05, 0.78, 23.33], [2.85, 8.68, 23.33], [0.86, 6.0, 23.33], [0.01, 0.02, 25.0], [3.83, 8.05, 24.95], [5.66, 5.36, 24.96], [3.79, 2.63, 24.94], [0.05, 8.56, 24.93], [3.9, 6.12, 24.99], [5.67, 3.35, 24.93], [3.67, 0.68, 24.95], [2.83, 5.36, 26.64], [0.97, 2.71, 26.54], [2.81, 0.04, 26.59], [0.99, 7.99, 26.55], [2.86, 3.24, 26.56], [1.03, 0.78, 26.68], [2.88, 8.69, 26.59], [0.81, 6.03, 26.61], [5.68, 10.68, 28.36], [3.94, 7.99, 28.16], [5.57, 5.32, 28.2], [3.88, 2.63, 28.13], [0.07, 8.59, 28.11], [3.83, 6.1, 28.35], [5.66, 3.4, 28.08], [3.67, 0.74, 28.17], [1.99, 2.16, 54.68], [3.41, 0.83, 53.85], [3.42, 3.5, 52.09], [1.99, 2.17, 50.82], [4.83, 2.17, 50.8], [3.4, 0.83, 49.51], [3.42, 3.5, 47.9], [1.99, 2.17, 46.51], [4.83, 2.17, 46.51], [3.4, 0.83, 45.13], [3.42, 3.5, 43.49], [1.99, 2.17, 42.2], [4.83, 2.17, 42.19], [3.4, 0.83, 40.9], [3.42, 3.5, 39.26], [1.99, 2.17, 37.87], [4.83, 2.17, 37.87], [3.4, 0.83, 36.49], [3.42, 3.51, 34.85], [2.0, 2.17, 33.57], [4.83, 2.17, 33.56], [3.41, 0.84, 32.28], [3.27, 3.36, 30.43], [1.34, 2.87, 29.36], [2.02, 7.49, 54.68], [3.43, 6.16, 53.85], [3.44, 8.83, 52.09], [2.02, 7.5, 50.82], [4.85, 7.5, 50.8], [3.43, 6.17, 49.51], [3.44, 8.83, 47.9], [2.02, 7.5, 46.51], [4.85, 7.5, 46.51], [3.43, 6.17, 45.13], [3.44, 8.83, 43.49], [2.01, 7.5, 42.2], [4.85, 7.5, 42.19], [3.43, 6.17, 40.9], [3.44, 8.83, 39.26], [2.02, 7.5, 37.87], [4.85, 7.5, 37.87], [3.43, 6.17, 36.49], [3.44, 8.82, 34.85], [2.02, 7.5, 33.53], [4.85, 7.5, 33.52], [3.44, 6.17, 32.22], [3.29, 8.75, 30.44], [1.38, 8.01, 29.42], [4.84, 4.83, 54.68], [0.58, 3.5, 53.85], [0.59, 6.17, 52.09], [4.84, 4.83, 50.82], [2.0, 4.83, 50.8], [0.58, 3.5, 49.51], [0.59, 6.17, 47.9], [4.84, 4.83, 46.51], [2.0, 4.83, 46.51], [0.58, 3.5, 45.13], [0.59, 6.17, 43.49], [4.84, 4.83, 42.2], [2.0, 4.83, 42.19], [0.58, 3.5, 40.9], [0.59, 6.17, 39.26], [4.84, 4.83, 37.87], [2.0, 4.83, 37.87], [0.58, 3.5, 36.49], [0.59, 6.17, 34.83], [4.83, 4.84, 33.54], [2.01, 4.84, 33.53], [0.58, 3.51, 32.26], [0.59, 6.05, 30.52], [2.46, 5.38, 29.49], [4.87, 10.16, 54.68], [0.61, 8.83, 53.85], [0.57, 0.84, 52.09], [4.87, 10.17, 50.82], [2.03, 10.17, 50.8], [0.6, 8.83, 49.51], [0.57, 0.83, 47.9], [4.87, 10.17, 46.51], [2.03, 10.17, 46.51], [0.6, 8.83, 45.13], [0.56, 0.84, 43.49], [4.87, 10.17, 42.2], [2.03, 10.17, 42.19], [0.6, 8.83, 40.9], [0.57, 0.83, 39.26], [4.87, 10.17, 37.87], [2.03, 10.17, 37.87], [0.6, 8.83, 36.49], [0.57, 0.83, 34.85], [4.87, 10.16, 33.57], [2.03, 10.16, 33.55], [0.6, 8.84, 32.25], [0.61, 0.82, 30.69], [2.44, 0.1, 29.51]], "largest_force_eV_per_A": 0.034}, "notes_on_the_results": {"warnings": ["LaCuOS's bare levels, and so the dipole, are those of its partly filled plane, and may be far from a real surface's. So may the line-up, where the crystals hardly bond.", "The joined cell has rearranged, moving an atom of Cu in LaCuOS by 2.3 Å, and another search could end elsewhere.", "Alone, the slab of LaCuOS has rearranged, moving an atom of Cu by 2.9 Å. Its bare levels are that slab's, and the work is measured against it."]}, "run_times": ["structure search with the learned potential PET-MAD and D3 (208 atoms): 496 s on 16 vCPUs (AMD EPYC).", "r²SCAN+rVV10 potentials and edges of a bulk crystal in our DFT code, 2 runs (8 atoms): 4 to 13 s each on 16 vCPUs (AMD EPYC).", "HSE06 band edges of a bulk crystal in our DFT code, 2 runs (8 atoms): 9 s each on 16 vCPUs (AMD EPYC, Intel Xeon).", "r²SCAN+rVV10 relaxation of a slab in our DFT code, 3 runs (96 to 208 atoms): 198 to 2,362 s each on 16 vCPUs (Intel Xeon).", "r²SCAN+rVV10 single point of a slab in our DFT code, 3 runs (96 to 208 atoms): 73 to 508 s each on 16 vCPUs (Intel Xeon)."]}